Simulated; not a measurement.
{"formula": "Sr5Pa3O12", "space_group": "P-62m", "property": "Bader charges", "method": {"name": "r²SCAN, with Bader's analysis of the density", "program": "our DFT code", "known_error": "In our tests on over 100 crystals, our DFT code's and VASP's mean charges of an element differed by 0.01 e in the median, and by about 0.3 e at most, in perchlorates, where our DFT code's match a calculation with all the electrons."}, "notes": ["A Bader charge is not an oxidation state: in a salt it's usually smaller, and in an alloy it also counts how the atoms share the space.", "Our own script averages the atoms' charges, and gives any maximum of the density on a bond between two like atoms of a non-metal or metalloid to those atoms.", "Electrons between the atoms, as in an electride, count as an atom's unless the density has a maximum there.", "The values leave out spin–orbit coupling.", "The remaining notes are on the crystal's structure and ground state.", "Few compounds of Pa have been made, so a missing competing phase is likelier than usual.", "r²SCAN can give a metal moments that are too large, or that the real one lacks, and can choose the wrong order."], "caution": "The crystal's structure or ground state is in some doubt; see the notes after the results.", "structure": {"cell": {"a": 10.179, "c": 3.619}, "sites": [["Sr", "2c", "1/3", "2/3", 0], ["Sr", "3f", 0.2849, 0, 0], ["Pa", "3g", 0.656, 0, 0.5], ["O", "3f", 0.5264, 0, 0], ["O", "3f", 0.7922, 0, 0], ["O", "6k", 0.2052, 0.4468, 0.5]], "relaxed_in": "r²SCAN", "starting_structure": "a guess, made by putting other elements into another crystal's structure, and relaxing or resizing it with learned potentials"}, "values": {"mean_charges_e": {"Sr": 1.6, "Pa": 2.77, "O": -1.36}, "mean_basin_volumes_Å3": {"Sr": 16.9, "Pa": 16.6, "O": 15.6}}, "ground_state": {"method": "r²SCAN", "program": "our DFT code", "energy_above_hull_meV_per_atom": 0, "magnetic_order": "ferromagnetic", "kind_of_order_is_decided_in_this_method": false}, "notes_on_the_results": {"notes": ["The remaining notes are on the crystal's structure and ground state.", "The magnetic order is undecided, since the lowest states are too close to rank with confidence.", "r²SCAN puts the filled 5f levels of protactinium too high and the empty ones too low, which can close a gap, and then makes its magnetic order unreliable. Such salts are usually insulators, so the real crystal may well have a gap."]}, "run_times": {"this_property": ["Our DFT code, r²SCAN single point with Bader charges (20 atoms, 504 k-points, spin-polarised): 2.0 min on 16 vCPUs (Intel Xeon)."]}}